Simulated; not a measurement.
{"series": "Thermal ALD from MoOCl4 and SiH2Cl2", "what_changes": "the film or its face", "about": "These values are gathered from the members' own records, and the series may have further members that aren't given here. A pair of members is compared in the methods that have both. The methods disagree on it if two put it in opposite orders, each by more than any stated margin, and it's otherwise too close to tell if one is within that margin. Signs are counted likewise. A percentage is null where the mean size is within the margin. Agreement between methods doesn't show that they're right.", "quantities": [{"quantity": "the width of the film's window of self-limited growth up to 400 °C, in K (25 for each temperature in it)", "methods_and_checks": ["Our own mean-field simulations of thermal ALD on one face of the film, every 25 °C from 50 to 650 °C, with rate constants from plane-wave DFT: rev-vdW-DF2's structures and vibrations, and each functional's single points. Doses are 10 Pa of the precursor for 2 s and 100 Pa of each co-reactant for 10 s. optB88-vdW is close kin to rev-vdW-DF2, and RPBE has no dispersion, which can give a molecule a false barrier to landing. The model has only the film's own surface and buries free carbon only where a quantity says so, so it can miss the decomposition that ends a real window. It assumes that by-products never return, so that an uphill cycle can run, that a dose of Si or B limits itself, and that just one layer of a compound film can react in a cycle, and mixes freely. It also assumes that H and a co-reactant's own species don't crowd the precursor's, though in DFT's layers they do. Many windows rest on that, so a note gives rev-vdW-DF2's value with shared crowding where it differs. Each cycle has its own list of steps, whose choice can change a carbon-bearing precursor's growth hundreds of times, and decide whether there is any. A full layer can jam, since a step's products need their whole size in it, which can give a false lack of growth. Growth can be very sensitive to those sizes: making one residue 7% smaller cut one cycle's a hundredfold, and giving fragments that differ only in H their own sizes, in place of one, moved some onsets by over 200 K, in several functionals alike. Growth counts as the film's where it's near its composition, the precursor doesn't go on depositing with its residues, and no one foreign solid stays favoured, with over one atom a nm² of its foreign elements on the face, through all the doses (in unlimited growth, the precursor's) of the last cycle, or of most of the last ones where they swing. One usually is after some dose, so a real film may be impure. Growth doesn't count as self-limited where a longer dose of the precursor, or of a co-reactant with Al or Zn, was found to raise the deposit steeply, to several layers. All four functionals put every checked deposition from a halide, a carbonyl or RuO4 too far uphill, by about half of its enthalpy's mean size, so a lack of growth, or etching, may be false even where they agree. This model missed our pass mark against published processes (70% of each outcome right, and temperatures within 50 K, better than guessing their median and 75% in order). So did an earlier version, whose cases guided its changes. It ran at its own doses, on flat faces, and is fitted to no case, but wasn't built blind to any. Growth counted, self-limited or not, at any temperature that the paper tried, unless one foreign solid stayed favoured. The figures are rev-vdW-DF2's. Its new cases are too few for a pass. Of 6 processes that grew the metal, it grew it in 3, but all of those are just old cases with one more dose. In 6 that grew an oxide or a nitride, it grew no metal, but nothing else either. For 7 precursors, its temperatures of decomposition were a mean 219 K from the published ones (42% of the absolute temperature; +162 K with its sign), or 120 K (23%; +40 K) if their carbon can become graphite, against 85 K for guessing their median. Many of the published ones are only upper bounds, and one is disputed. On the old cases, which are no test of the changes, it grew the metal in 19 of the 24 that did (RPBE in 4, and rev-vdW-DF2 in 2 if every adsorbate crowds every other), and wrongly in 3 of the 11 that didn't. It was off by 78 K (16%; +58 K) in 18 lowest reported temperatures of growth, against 47 K for guessing, and by 267 K (50%; +255 K) in 8 of decomposition, or 126 K (24%; +37 K) with graphite, against 86 K. Temperatures outside 50 to 650 °C count as those ends, and without graphite 9 of the 15 precursors didn't decompose below 650 °C. Most of the processes that grew the metal burn the ligands of Ru, Rh or Ir, and none confirms the model's growth from a chloride, or of a silicide or an aluminide. The model also missed our pass mark on published processes for Co, Cu, Ni, Pt, W and four nitrides, with no silicide or aluminide among them. They were listed beforehand, but the model was then changed after runs on closely related cycles, and a few weren't calculated. In rev-vdW-DF2 it grew the metal in 13 of 15 that did (7 if every adsorbate crowds every other, and 4 in RPBE), though two of those were only a Cu precursor's own decomposition. The count stayed at 13 until more of nitrogen's steps were added, which made it 14, but that came after these results had been seen, so the gain is no test. It grew the metal in just 2 of 12 more that had been set aside as poorer tests. It grew a conducting nitride in 2 of 10 that did, and only from 450 °C. Of 28 that gave an oxide, another nitride or nothing, it wrongly grew the conductor in 11 (4 with that crowding), and nothing in 14. With O₂ or O₃ as the only co-reactant, all 12 processes of Co, Cu, Ni and W really gave oxides, but it gave the metal in 7. It was off by a mean 122 K (23% of the absolute temperature; +89 K with its sign) in 11 lowest reported temperatures of growth, most of all on the nitrides, against 79 K for guessing their median. In 11 temperatures of decomposition, many only bounds and none on Cu or Ni, it was off by 264 K (51%; +264 K), or 135 K (26%; +84 K) with graphite, against 66 K. Those figures count as 650 °C the 2 that didn't grow below that, and the 7 that didn't decompose (1 with graphite)."], "members": [{"member": "Mo₃Si(110)", "note": "MoCl4 or MoOCl3 or SiO leaves as fast as its vapour pressure in the model allows at 550 to 650 °C in rev-vdW-DF2; 50 and 550 to 650 °C in optB88-vdW; 425 to 500 °C in RPBE. That rate is an upper bound, and the pressure can be several powers of ten off, so any etching, onset or end of growth there is unsure. At 100 to 150 °C in RPBE the cycles don't settle, but swing, and their mean is given. Such swings need the model's uniform layer, and may not be real. Up to 400 °C the film is etched as MoOCl3 in only some functionals (100 to 400 °C in RPBE), so that may be their error. In rev-vdW-DF2 at 50 and 200 to 400 °C a dose converts or removes nearly all of the main solid in the one layer within reach, so with a deeper reach it might go on. Near or below the simulated amounts of O*, DFT's layers rebuild the face or react, so their saturation is unsure, and a real face may go on reacting.", "rev-vdW-DF2": 0.0, "r²SCAN+rVV10": 0.0, "optB88-vdW": 0.0, "RPBE": 0.0}, {"member": "Mo₅Si₃(110)", "note": "SiO leaves as fast as its vapour pressure in the model allows at 550 to 650 °C in rev-vdW-DF2; 550 to 650 °C in optB88-vdW; 425 to 475 °C in RPBE. That rate is an upper bound, and the pressure can be several powers of ten off, so any etching, onset or end of growth there is unsure. Up to 400 °C the film is etched as MoOCl3 in only some functionals (250 to 400 °C in RPBE), so that may be their error. Up to 400 °C the film is etched as MoCl4 in only some functionals (225 °C in RPBE), so that may be their error. Near or below the simulated amounts of O*, DFT's layers rebuild the face or react, so their saturation is unsure, and a real face may go on reacting.", "rev-vdW-DF2": 0.0, "r²SCAN+rVV10": 0.0, "optB88-vdW": 0.0, "RPBE": 0.0}], "agreement": {"margin": 25.0, "all methods but RPBE": {"on_each_member's_sign": {"agree": 0, "disagree": 0, "too_close_to_tell": 2}, "on_each_pair's_order": {"agree": 0, "disagree": 0, "too_close_to_tell": 1}}, "all methods": {"on_each_member's_sign": {"agree": 0, "disagree": 0, "too_close_to_tell": 2}, "on_each_pair's_order": {"agree": 0, "disagree": 0, "too_close_to_tell": 1}}, "r²SCAN+rVV10 against rev-vdW-DF2": {"on_each_member's_sign": {"agree": 0, "disagree": 0, "too_close_to_tell": 2}, "on_each_pair's_order": {"agree": 0, "disagree": 0, "too_close_to_tell": 1}, "mean_difference": 0.0, "mean_absolute_difference_as_percent_of_the_mean_size": null, "mean_absolute_difference_in_changes_between_members_as_percent_of_their_mean_size": null}, "optB88-vdW against rev-vdW-DF2": {"on_each_member's_sign": {"agree": 0, "disagree": 0, "too_close_to_tell": 2}, "on_each_pair's_order": {"agree": 0, "disagree": 0, "too_close_to_tell": 1}, "mean_difference": 0.0, "mean_absolute_difference_as_percent_of_the_mean_size": null, "mean_absolute_difference_in_changes_between_members_as_percent_of_their_mean_size": null}, "RPBE against rev-vdW-DF2": {"on_each_member's_sign": {"agree": 0, "disagree": 0, "too_close_to_tell": 2}, "on_each_pair's_order": {"agree": 0, "disagree": 0, "too_close_to_tell": 1}, "mean_difference": 0.0, "mean_absolute_difference_as_percent_of_the_mean_size": null, "mean_absolute_difference_in_changes_between_members_as_percent_of_their_mean_size": null}}}]}